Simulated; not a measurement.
{"series": "added HX (2.7 per nm²), on bare amorphous Al₂O₃", "what_changes": "the halogen X", "about": "These values are gathered from the members' own records, and the series may have further members that aren't given here. A pair of members is compared in the methods that have both. The methods disagree on it if two put it in opposite orders, each by more than any stated margin, and it's otherwise too close to tell if one is within that margin. Signs are counted likewise. A percentage is null where the mean size is within the margin. Agreement between methods doesn't show that they're right.", "quantities": [{"quantity": "the mean energy of HX(g) → HX(surface, split or whole), in eV", "methods_and_checks": ["r²SCAN+rVV10, on the lowest structures that a search on learned potentials and DFT's relaxations found. A mean or a change counts from the starting surface. RPBE, rev-vdW-DF2 and HSE06 are single points on the r²SCAN+rVV10 structures and lattice, and of those only rev-vdW-DF2 has dispersion. The cell keeps the untreated lattice, so a modified layer can be strained. Energies have no zero-point, thermal or spin–orbit terms, and none is a barrier. These values haven't been checked against measurements."], "members": [{"member": "F", "note": "Back bonds broken in the cell: 2. Added atoms that lie beneath a neighbour, other than H on N, O or a halogen: 1. Atoms other than H, N, O, S and halogens that lie over 1.2 Å from the starting places that they best match: 1 Al (up to 1.9 Å; 1 lifted by over 1.5 Å, and at most 1.8). Still whole: 0 of the 3 HF. New bonds among the surface's own atoms: 5 Al–O.", "r²SCAN+rVV10": -2.38, "RPBE": -1.85, "rev-vdW-DF2": -2.18, "HSE06": -2.17}, {"member": "Cl", "note": "Back bonds broken in the cell: 1. Added atoms that lie beneath a neighbour, other than H on N, O or a halogen: 0. Still whole: 0 of the 3 HCl. New bonds among the surface's own atoms: 1 Al–O.", "r²SCAN+rVV10": -2.04, "RPBE": -1.48, "rev-vdW-DF2": -1.87, "HSE06": -1.79}, {"member": "Br", "note": "Back bonds broken in the cell: 1. Added atoms that lie beneath a neighbour, other than H on N, O or a halogen: 0. Still whole: 0 of the 3 HBr. New bonds among the surface's own atoms: 1 Al–O.", "r²SCAN+rVV10": -2.01, "RPBE": -1.41, "rev-vdW-DF2": -1.83, "HSE06": -1.76}], "agreement": {"margin": 0.03, "all methods": {"on_each_member's_sign": {"agree": 3, "disagree": 0}, "on_each_pair's_order": {"agree": 2, "disagree": 0, "too_close_to_tell": 1}}, "RPBE against r²SCAN+rVV10": {"on_each_member's_sign": {"agree": 3, "disagree": 0}, "on_each_pair's_order": {"agree": 2, "disagree": 0, "too_close_to_tell": 1}, "mean_difference": 0.563, "mean_absolute_difference_as_percent_of_the_mean_size": 26.3, "mean_absolute_difference_in_changes_between_members_as_percent_of_their_mean_size": 18.9}, "rev-vdW-DF2 against r²SCAN+rVV10": {"on_each_member's_sign": {"agree": 3, "disagree": 0}, "on_each_pair's_order": {"agree": 2, "disagree": 0, "too_close_to_tell": 1}, "mean_difference": 0.183, "mean_absolute_difference_as_percent_of_the_mean_size": 8.6, "mean_absolute_difference_in_changes_between_members_as_percent_of_their_mean_size": 8.1}, "HSE06 against r²SCAN+rVV10": {"on_each_member's_sign": {"agree": 3, "disagree": 0}, "on_each_pair's_order": {"agree": 2, "disagree": 0, "too_close_to_tell": 1}, "mean_difference": 0.237, "mean_absolute_difference_as_percent_of_the_mean_size": 11.0, "mean_absolute_difference_in_changes_between_members_as_percent_of_their_mean_size": 10.8}}}, {"quantity": "the rise of the vacuum level over the slab's inside, in eV", "methods_and_checks": ["r²SCAN+rVV10, on the lowest structures that a search on learned potentials and DFT's relaxations found. A mean or a change counts from the starting surface. RPBE, rev-vdW-DF2 and HSE06 are single points on the r²SCAN+rVV10 structures and lattice, and of those only rev-vdW-DF2 has dispersion. The cell keeps the untreated lattice, so a modified layer can be strained. Energies have no zero-point, thermal or spin–orbit terms, and none is a barrier. These values haven't been checked against measurements. A rebuilt layer's shift of levels depends on the structure that its search ended in, which all the methods share. In 76 such layers a second search moved it by a mean 22% (0.24 eV) in r²SCAN+rVV10, and by up to 2 eV, with a change of sign. It moved 78 plain overlayers' shifts by a mean 4%, and seven of those by 0.05 to 0.5 eV."], "members": [{"member": "F", "r²SCAN+rVV10": 0.63, "RPBE": 0.64, "rev-vdW-DF2": 0.61, "HSE06": 0.66}, {"member": "Cl", "r²SCAN+rVV10": 0.06, "RPBE": 0.09, "rev-vdW-DF2": 0.04, "HSE06": 0.07}, {"member": "Br", "r²SCAN+rVV10": 0.04, "RPBE": 0.05, "rev-vdW-DF2": 0.0, "HSE06": 0.04}], "agreement": {"margin": 0.03, "all methods": {"on_each_member's_sign": {"agree": 2, "disagree": 0, "too_close_to_tell": 1}, "on_each_pair's_order": {"agree": 2, "disagree": 0, "too_close_to_tell": 1}}, "RPBE against r²SCAN+rVV10": {"on_each_member's_sign": {"agree": 3, "disagree": 0}, "on_each_pair's_order": {"agree": 2, "disagree": 0, "too_close_to_tell": 1}, "mean_difference": 0.0167, "mean_absolute_difference_as_percent_of_the_mean_size": 6.8, "mean_absolute_difference_in_changes_between_members_as_percent_of_their_mean_size": 3.4}, "rev-vdW-DF2 against r²SCAN+rVV10": {"on_each_member's_sign": {"agree": 2, "disagree": 0, "too_close_to_tell": 1}, "on_each_pair's_order": {"agree": 2, "disagree": 0, "too_close_to_tell": 1}, "mean_difference": -0.0267, "mean_absolute_difference_as_percent_of_the_mean_size": 11.0, "mean_absolute_difference_in_changes_between_members_as_percent_of_their_mean_size": 3.4}, "HSE06 against r²SCAN+rVV10": {"on_each_member's_sign": {"agree": 3, "disagree": 0}, "on_each_pair's_order": {"agree": 2, "disagree": 0, "too_close_to_tell": 1}, "mean_difference": 0.0133, "mean_absolute_difference_as_percent_of_the_mean_size": 5.5, "mean_absolute_difference_in_changes_between_members_as_percent_of_their_mean_size": 5.1}}}, {"quantity": "the energy to take off AlX₃(g), in eV", "methods_and_checks": ["r²SCAN+rVV10. Each value is one local removal from the lowest structure that a search found, with ligands from within 5 Å. What stays behind was only relaxed, so a value is an upper bound, and can jump by several eV between members with the atom that was within reach and how well its hole heals. All the methods share those structures, so their agreement doesn't make such a jump a trend in etching. None has been checked against a measurement. RPBE, rev-vdW-DF2 and HSE06 are single points on the r²SCAN+rVV10 structures and lattice, and of those only rev-vdW-DF2 has dispersion. The cell keeps the untreated lattice, so a modified layer can be strained. Energies have no zero-point, thermal or spin–orbit terms, and none is a barrier."], "members": [{"member": "F", "note": "Bonds cut: 4 Al–O and 3 Al–F. It had 1 of its 3 ligands, and took 2 from other atoms.", "r²SCAN+rVV10": 5.55, "RPBE": 4.05, "rev-vdW-DF2": 4.84, "HSE06": 5.09}, {"member": "Cl", "note": "Bonds cut: 5 Al–O and 4 Al–Cl. It had none of its 3 ligands, and took 3 from other atoms. With the rest in its lowest known form it would be 5.19 eV in r²SCAN+rVV10.", "r²SCAN+rVV10": 7.29, "RPBE": 5.81, "rev-vdW-DF2": 6.9, "HSE06": 6.54}, {"member": "Br", "note": "Bonds cut: 5 Al–O and 3 Al–Br. It had none of its 3 ligands, and took 3 from other atoms. With the rest in its lowest known form it would be 5.09 eV in r²SCAN+rVV10.", "r²SCAN+rVV10": 7.2, "RPBE": 5.59, "rev-vdW-DF2": 6.78, "HSE06": 6.38}], "agreement": {"margin": 0.03, "all methods": {"on_each_member's_sign": {"agree": 3, "disagree": 0}, "on_each_pair's_order": {"agree": 3, "disagree": 0}}, "RPBE against r²SCAN+rVV10": {"on_each_member's_sign": {"agree": 3, "disagree": 0}, "on_each_pair's_order": {"agree": 3, "disagree": 0}, "mean_difference": -1.53, "mean_absolute_difference_as_percent_of_the_mean_size": 22.9, "mean_absolute_difference_in_changes_between_members_as_percent_of_their_mean_size": 7.5}, "rev-vdW-DF2 against r²SCAN+rVV10": {"on_each_member's_sign": {"agree": 3, "disagree": 0}, "on_each_pair's_order": {"agree": 3, "disagree": 0}, "mean_difference": -0.507, "mean_absolute_difference_as_percent_of_the_mean_size": 7.6, "mean_absolute_difference_in_changes_between_members_as_percent_of_their_mean_size": 18.4}, "HSE06 against r²SCAN+rVV10": {"on_each_member's_sign": {"agree": 3, "disagree": 0}, "on_each_pair's_order": {"agree": 3, "disagree": 0}, "mean_difference": -0.677, "mean_absolute_difference_as_percent_of_the_mean_size": 10.1, "mean_absolute_difference_in_changes_between_members_as_percent_of_their_mean_size": 20.7}}}, {"quantity": "the energy to take off H₂O(g), in eV", "methods_and_checks": ["r²SCAN+rVV10. Each value is one local removal from the lowest structure that a search found, with ligands from within 5 Å. What stays behind was only relaxed, so a value is an upper bound, and can jump by several eV between members with the atom that was within reach and how well its hole heals. All the methods share those structures, so their agreement doesn't make such a jump a trend in etching. None has been checked against a measurement. RPBE, rev-vdW-DF2 and HSE06 are single points on the r²SCAN+rVV10 structures and lattice, and of those only rev-vdW-DF2 has dispersion. The cell keeps the untreated lattice, so a modified layer can be strained. Energies have no zero-point, thermal or spin–orbit terms, and none is a barrier."], "members": [{"member": "F", "note": "Bonds cut: 2 Al–O and 1 O–H. It had 1 of its 2 ligands, and took 1 from other atoms.", "r²SCAN+rVV10": 3.3, "RPBE": 2.45, "rev-vdW-DF2": 2.96, "HSE06": 3.03}, {"member": "Cl", "note": "Bonds cut: 3 Al–O and 2 O–H. It had none of its 2 ligands, and took 2 from other atoms.", "r²SCAN+rVV10": 2.62, "RPBE": 1.4, "rev-vdW-DF2": 2.29, "HSE06": 2.22}, {"member": "Br", "note": "Bonds cut: 3 Al–O and 2 O–H. It had none of its 2 ligands, and took 2 from other atoms.", "r²SCAN+rVV10": 2.54, "RPBE": 1.32, "rev-vdW-DF2": 2.21, "HSE06": 2.16}], "agreement": {"margin": 0.03, "all methods": {"on_each_member's_sign": {"agree": 3, "disagree": 0}, "on_each_pair's_order": {"agree": 3, "disagree": 0}}, "RPBE against r²SCAN+rVV10": {"on_each_member's_sign": {"agree": 3, "disagree": 0}, "on_each_pair's_order": {"agree": 3, "disagree": 0}, "mean_difference": -1.1, "mean_absolute_difference_as_percent_of_the_mean_size": 38.9, "mean_absolute_difference_in_changes_between_members_as_percent_of_their_mean_size": 48.7}, "rev-vdW-DF2 against r²SCAN+rVV10": {"on_each_member's_sign": {"agree": 3, "disagree": 0}, "on_each_pair's_order": {"agree": 3, "disagree": 0}, "mean_difference": -0.333, "mean_absolute_difference_as_percent_of_the_mean_size": 11.8, "mean_absolute_difference_in_changes_between_members_as_percent_of_their_mean_size": 1.3}, "HSE06 against r²SCAN+rVV10": {"on_each_member's_sign": {"agree": 3, "disagree": 0}, "on_each_pair's_order": {"agree": 3, "disagree": 0}, "mean_difference": -0.35, "mean_absolute_difference_as_percent_of_the_mean_size": 12.4, "mean_absolute_difference_in_changes_between_members_as_percent_of_their_mean_size": 17.1}}}]}